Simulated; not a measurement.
{"formula": "Fr4HgAs2", "space_group": "R-3m", "property": "orbital make-up of the electronic states", "method": {"name": "r²SCAN+rVV10, with Löwdin's projections of the states", "program": "our DFT code", "known_error": "In our tests on 61 crystals, our DFT code and VASP agreed within 0.05 eV on a centre and 1 point on a share nine times in ten, but another choice of orbitals often changes a share by 10 to 60% of itself, and typically moves a centre by 0.1 eV, or by 0.3 for an early metal's d and 0.7 for a metal's p."}, "notes": ["Our DFT code projects the states on free atoms' orbitals, made orthogonal by Löwdin's method, and our own script averages over energy, so counts and shares are approximate.", "A shell's centre is the mean energy of the middle 80% of its filled states, over all its element's atoms, and its marks are the means around their 10% and 90% points. Its count includes its share of the bonds, so a formally empty shell has one too.", "Energies are from the valence-band top, and states are counted down to −17 eV. A shell may have gaps between its marks, so its centre is a mean and needn't be a level. Weight in a distant band can pull a mark far out, and the centre too.", "The shares of the highest filled and the lowest empty state are means over any states that are degenerate with them. Those within 0.3 eV can differ, since a flatter band nearby can outweigh that state.", "These states are calculated without spin–orbit coupling, which would split Hg 5d.", "The remaining notes are on the crystal's structure and ground state.", "Nearly all the compounds of Fr from which the hull is built are copies of like elements' compounds, so a missing competing phase is likelier than usual."], "caution": "Some of these results are doubtful; see the notes after them.", "structure": {"cell": {"a": 6.319, "c": 29.293}, "sites": [["Fr", "6c", 0, 0, 0.2081], ["Fr", "6c", 0, 0, 0.3781], ["Hg", "3a", 0, 0, 0], ["As", "6c", 0, 0, 0.085]], "relaxed_in": "r²SCAN+rVV10", "starting_structure": "a guess, made by putting other elements into another crystal's structure, with its cell estimated from like compounds, by learned potentials and a fit to DFT's volumes"}, "values": {"filled_shells": {"Hg 5d": {"electrons_per_atom": 9.9, "centre_eV": -7.17, "lower_mark_eV": -8.0, "upper_mark_eV": -6.9}, "As 4s": {"electrons_per_atom": 1.8, "centre_eV": -9.46, "lower_mark_eV": -10.7, "upper_mark_eV": -6.0}, "As 4p": {"electrons_per_atom": 4.6, "centre_eV": -0.92, "lower_mark_eV": -3.6, "upper_mark_eV": -0.3}}, "shares_within_0.3_eV_of_the_valence_band_top_percent": {"As 4p": 87, "Hg 5d": 2, "the rest": 11}, "shares_within_0.3_eV_of_the_conduction_band_bottom_percent": {"As 4s": 15, "As 4p": 9, "Hg 5d": 1, "the rest": 75}, "shares_of_the_highest_filled_state_percent": {"As 4p": 92, "Hg 5d": 2, "the rest": 6}, "shares_of_the_lowest_empty_state_percent": {"As 4s": 16, "As 4p": 4, "Hg 5d": 2, "the rest": 79}}, "ground_state": {"method": "r²SCAN+rVV10", "program": "our DFT code", "energy_above_hull_meV_per_atom": 0, "magnetic_order": "none"}, "notes_on_the_results": {"notes": ["The rest of the states lies in shells that aren't named, such as most elements' outer s, or in no orbital, as between the atoms. At the conduction-band bottom it is so large that the named shells are a poor description. Most metals' empty p shells aren't projected on, so their neighbours' counts and shares take in part of that weight.", "The remaining notes are on the crystal's structure and ground state.", "In r²SCAN+rVV10, a gap as narrow as this crystal's is often half the real one, or less."]}, "run_times": {"this_property": ["Our DFT code, r²SCAN+rVV10 single point with density of states (7 atoms, 6×6×6 k-mesh, 11×11×11 k-mesh for the density of states): 57 s on 16 vCPUs (Intel Xeon)."]}}